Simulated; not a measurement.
{"formula": "Na4RuN3", "space_group": "Cc", "property": "effective masses", "method": {"name": "r²SCAN without spin–orbit coupling or phonons, as the bare bands' conductivity masses, averaged over each edge's carriers at 300 K", "program": "The DFT code and BoltzTraP2 26.3.1"}, "notes": ["A carrier's mass is the harmonic mean over directions.", "The distance to the next band is the least at one k-point, among the states within 0.1 eV of the edge.", "The moments are held in their order, which a real crystal may have lost at 300 K. Another order, even of nearly the same energy, can halve or double a heavy mass.", "Values are capped at 50 mₑ. A heavier mass is only rough, and the interpolation's noise can make it far too light.", "Coordinates of k are in the reciprocal axes of the conventional cell.", "The remaining notes are on the crystal's structure and ground state.", "r²SCAN can choose the wrong magnetic order, or give one to a crystal that really has none."], "caution": "Some of these results are doubtful; see the notes after them.", "structure": {"cell": {"a": 10.839, "b": 5.959, "c": 8.662, "beta": 114.22}, "sites": [["Na", "4a", 0, 0.1526, 0], ["Na", "4a", 0.0783, 0.3087, 0.678], ["Na", "4a", 0.1921, 0.1678, 0.4074], ["Na", "4a", 0.279, 0.3274, 0.0711], ["Ru", "4a", 0.4074, 0.1541, 0.79], ["N", "4a", 0.0623, 0.4982, 0.9166], ["N", "4a", 0.2496, 0.0159, 0.6961], ["N", "4a", 0.4471, 0.4279, 0.7417]], "relaxed_in": "r²SCAN", "starting_structure": "a guess, made by putting other elements into another crystal's structure, and relaxing or resizing it with learned potentials"}, "values": {"electron_mass_mₑ": 11, "electron_masses_by_direction_mₑ": {"along a": 5.3, "along b": 14, "normal to the ab plane": "over 50"}, "electron_density_of_states_mass_mₑ": 11, "effective_density_of_conduction_states_at_300_K_per_cm3": 9.3e+20, "conduction_bottom_at": "Γ", "distance_to_the_next_conduction_band_of_its_spin_eV": 0.2, "hole_mass_mₑ": 17, "hole_masses_by_direction_mₑ": {"along b": 6.8, "at 12° from a": 40, "at 12° from the normal to the ab plane": "over 50"}, "hole_density_of_states_mass_mₑ": 13, "effective_density_of_valence_states_at_300_K_per_cm3": 1.2e+21, "valence_top_at": "zone-boundary point k = (0.5, 0.5, 0)", "distance_to_the_next_valence_band_of_its_spin_eV": 1.26}, "ground_state": {"method": "r²SCAN", "program": "dft", "energy_above_hull_meV_per_atom": 0, "magnetic_order": "antiferromagnetic"}, "notes_on_the_results": {"notes": ["Electrons, whose edge lies at Γ: 5.33 mₑ along a, 13.6 along b and 140 normal to the ab plane, with a harmonic mean of 11.2. Their density-of-states mass, with all bands and valleys, is 11.1 mₑ. At the edge's own wavevector, the next band of its spin lies 0.33 eV higher. Among the states within 0.1 eV of the edge, that vertical distance falls to about 0.20 eV.", "Holes, whose edge lies at the zone-boundary point k = (0.5, 0.5, 0): 6.80 mₑ along b, 39.8 at 12° from a and 250 at 12° from the normal to the ab plane, with a harmonic mean of 17.0. Their density-of-states mass, with all bands and valleys, is 13.3 mₑ. At the edge's own wavevector, the next band of its spin lies 1.34 eV lower. Among the states within 0.1 eV of the edge, that vertical distance falls to about 1.26 eV.", "The gap of these bands, 0.59 eV, is well under HSE06's, 1.75, but HSE06 can overstate the gaps of such compounds, so either may be the nearer.", "The real crystal may be a metal, without these band edges.", "The remaining notes are on the crystal's structure and ground state.", "Without a U, the gap in r²SCAN of a compound with moments on an open d shell can be several times too narrow.", "The ground state leaves out spin–orbit coupling, which is strong on Ru, and can change or remove the moments, and with them the order and any gap."], "on_the_method": {"known_error": "We have no test on magnets or on bands as narrow as its electrons' and holes', whose masses depend strongly on the functional, and whose real carriers often hop as small polarons."}}, "run_times": {"this_property": ["r²SCAN single point with band energies, 4 runs (16 atoms, 189 k-points, spin-polarised): from 76 s (bands at 122 k-points) to 2.3 min (bands at 305 k-points) on 16 vCPUs (Intel Xeon), summing to 7.5 min.", "BoltzTraP2, band interpolation and Boltzmann transport (16 atoms, 6 bands, 387 irreducible k-points): 4 s on 4 vCPUs (AMD EPYC).", "Together these used 2.0 vCPU-hours."]}}